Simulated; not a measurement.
{"formula": "La4InGe3", "space_group": "Pmm2", "property": "Bader charges", "method": {"name": "r²SCAN, with Bader's analysis of the density", "program": "our DFT code", "known_error": "In our tests on over 100 crystals, our DFT code's and VASP's mean charges of an element differed by 0.01 e in the median, and by about 0.3 e at most, in perchlorates, where our DFT code's match a calculation with all the electrons."}, "notes": ["Sites are numbered by element in the order of the structure's list, and are given only where an element's atoms differ by 0.05 e or more.", "A Bader charge is not an oxidation state: in a salt it's usually smaller, and in an alloy it also counts how the atoms share the space.", "Our own script averages the atoms' charges, and gives any maximum of the density on a bond between two like atoms of a non-metal or metalloid to those atoms.", "Electrons between the atoms, as in an electride, count as an atom's unless the density has a maximum there.", "The remaining notes are on the crystal's structure and ground state.", "r²SCAN can give a metal moments that are too large, or that the real one lacks, and can choose the wrong order."], "structure": {"cell": {"a": 4.233, "b": 4.622, "c": 11.661}, "sites": [["La", "1a", 0, 0, 0], ["La", "1b", 0, 0.5, 0.4874], ["La", "1c", 0.5, 0, 0.273], ["La", "1d", 0.5, 0.5, 0.7824], ["In", "1a", 0, 0, 0.7047], ["Ge", "1b", 0, 0.5, 0.2086], ["Ge", "1c", 0.5, 0, 0.5514], ["Ge", "1d", 0.5, 0.5, 0.0634]], "relaxed_in": "r²SCAN", "starting_structure": "a guess, made by putting other elements into a known structure and scaling its cell"}, "values": {"mean_charges_e": {"La": 1.26, "In": -1.03, "Ge": -1.34}, "charges_of_unlike_sites_e": {"La1": 1.25, "La2": 1.31, "La3": 1.27, "La4": 1.21, "Ge1": -1.27, "Ge2": -1.49, "Ge3": -1.26}, "mean_basin_volumes_Å3": {"La": 26.5, "In": 31.9, "Ge": 30.1}}, "ground_state": {"method": "r²SCAN", "program": "our DFT code", "energy_above_hull_meV_per_atom": 52, "magnetic_order": "ferrimagnetic", "kind_of_order_is_decided_in_this_method": false}, "run_times": {"this_property": ["Our DFT code, r²SCAN single point with Bader charges (8 atoms, 432 k-points, spin-polarised): 70 s on 16 vCPUs (AMD EPYC)."]}}